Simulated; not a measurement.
{"material": "Fm-3m InTe(100) on P2/c ScTaO₄(010)", "family": "metals on semiconductors and insulators", "design": {"substrate": "ScTaO4", "film": "InTe", "fit": 1}, "method": "One abrupt interface between two stoichiometric slabs in vacuum, at 0 K, with the film strained to the substrate. Indices are on the axes of each space group's standard setting. Each crystal was relaxed beforehand in r²SCAN+rVV10 in VASP. The learned potential PET-MAD ranked its faces and endings, and with D3 chose the arrangement, and but for magnetic metals and some other magnets set the film's thinning and inner displacements and each slab's far face, which DFT holds as they are. r²SCAN+rVV10 in our DFT code (PAW, 480 eV, dipole correction) relaxed up to 6 Å on each side of the interface, and the same atoms of each slab alone, for up to three pairs of endings. The values are those of the pair with the highest work of separation less the cost of its two cuts, which is the potential's less what the bare slabs gain in DFT. Band edges are those of the unstrained bulk crystals in HSE06, plus any spin–orbit shift from r²SCAN in VASP, lined up by the atoms' potentials in each slab's middle, and followed to the interface along any field there.", "check_against_measurements": {"summary": "The barriers were compared with published measurements on 249 pairs, whatever face was measured and with a pair's two barriers related by its measured gap, and were 0.45 eV off for electrons and 0.53 for holes (root mean square), with the largest misses on wide gaps. Their differences between two substrates under one metal beat predicting none, though for electrons only narrowly without the gaps of over 5 eV, but those between two metals on one substrate didn't: they were 0.44 eV off against 0.38, though 70% of those measured at 0.2 eV or more had the right sign. The works were compared with those of 62 pairs, mostly from liquid drops on ceramics or glass and then raised by 28% (the median by which the solid metals' calculated surface energies exceed their liquids' measured surface tensions), and were 0.76 J/m² too high on average, most of all on nitrides, SiC and diamond, and their differences were worse than predicting none (1.04 against 0.54 J/m²). The dipole is unchecked. Where two metals' barriers were calculated to differ by 0.65 eV or more, the measured difference was typically a third of that, so a ranking of metals is the calculation's, and may not hold in real contacts. The 25 electron barriers that were calculated at 0.6 eV or less, with 1.5 eV or more for holes, were 0.5 eV too low on average. About a fifth of the library was added after this comparison: most of its magnets, ordered alloys and semimetals, every crystal of over 24 atoms, and those with Pr, Nd or a noble gas. Eleven electron barriers with those metals, seven of them Cr's, were then 0.77 eV off, or 0.43 without Cr on BN, which was 2.2 eV too low. Three more were stopped unfinished.", "properties": {"electron barrier": {"bar": "missed, with an error in a change of substrate of 0.63 eV, against a bar of 0.40 and 1.31 for predicting no change", "least_change_taken_as_resolved": "0.65 eV"}, "hole barrier": {"bar": "missed, with an error in a change of substrate of 0.80 eV, against a bar of 0.40 and 1.71 for predicting no change", "least_change_taken_as_resolved": "0.8 eV"}}, "failed": {"a barrier's change between two metals on one substrate": "an error of 0.44 eV, against a bar of 0.40 and 0.38 for predicting no change", "work of separation": "an error in a change of 1.04 J/m², against a bar of 0.45 and 0.54 for predicting no change"}}, "known_limit": "Against measurements of liquid metals on crystals with a gap, this method's works of separation did worse than predicting no change. They are those of ideal, clean faces, and can be many times the measured ones, above all on diamond, SiC and nitrides.", "warnings": ["Nothing tests how far the two crystals would react in time, or whether this interface could be grown. Other faces, endings or oxygen contents can give very different values."], "substrate": {"formula": "ScTaO4", "space_group": "P2/c", "lattice_lengths_A": [4.803, 5.675, 5.108], "face": "(010)", "cells_in_the_ending": 1, "outer_planes_before_relaxing": "O₂, Sc at 0.4 Å, Ta at 1.2 Å, O₂ at 1.6 Å", "on_the_relaxed_bare_face": "each element's outermost atom lies at a depth of 0.0 Å for O, 0.6 Å for Sc and 1.1 Å for Ta", "hse06_gap_eV": 5.79, "r2scan_rvv10_gap_without_spin_orbit_coupling_eV": 4.66, "spin_orbit_coupling_included": true, "bare_ionisation_energy_eV": 8.11, "bare_electron_affinity_eV": 2.32}, "film": {"formula": "InTe", "space_group": "Fm-3m", "lattice_lengths_A": [6.197, 6.197, 6.197], "face": "(100)", "cells_in_the_ending": 1, "outer_planes_before_relaxing": "InTe, InTe at 3.1 Å", "on_the_relaxed_bare_face": "each element's outermost atom lies at a depth of 0.0 Å for Te and 0.3 Å for In", "note": "The lattice lengths are the unstrained crystal's, and the bare levels the strained film's.", "bare_work_function_eV": 4.5}, "fit": "5 cells of InTe(100) on 4 of ScTaO₄(010), with [031] along [100], in 98.1 Å² and 232 atoms; the film is strained by +4.5% and −2.2% in the plane and −0.1% along its normal", "values": {"electron_barrier_eV": 2.02, "hole_barrier_eV": 3.77, "work_of_separation_J_per_m2": 0.41, "shortest_distance_across_A": 2.29, "interface_dipole_eV": 0.16}, "standard_errors": {}, "definitions": {"electron_barrier_eV": "The substrate's conduction edge less the Fermi level.", "hole_barrier_eV": "The Fermi level less the substrate's valence edge.", "work_of_separation_J_per_m2": "The energy to part the interface into two relaxed slabs, with the film still strained.", "shortest_distance_across_A": "The shortest distance between an atom of the substrate and one of the film.", "interface_dipole_eV": "How far joining raises the film's levels against the substrate's, from where a common vacuum level puts them."}, "search": ["the learned potential PET-MAD, with D3's dispersion, relaxed 32 placings, and has a work of separation of 0.45 J/m² for this one", "ScTaO₄ ends, before relaxing and in one cell of its face, in O₂, Sc at 0.4 Å, Ta at 1.2 Å, O₂ at 1.6 Å", "InTe ends, before relaxing and in one cell of its face, in InTe, InTe at 3.1 Å"], "other_endings": [], "bonding": "shortest distance across 2.29 Å (In–O, the film's atom first); contacts within 1.17 times their covalent radii and 0.7 Å of both atoms' shortest: In–O 1.0 per nm² at 2.29 Å, Te–Sc 4.1 per nm² at 3.05–3.20 Å", "structure": {"cell_A": [[9.607, 0.0, 0.0], [0.26, 10.214, 0.0], [0.0, 0.0, 48.0]], "symbols": "O O Sc Ta O O O O Ta Sc O O O O Sc Ta O O O O Ta Sc O O O O Sc Ta O O O O Ta Sc O O O O Sc Ta O O O O Ta Sc O O O O Sc Ta O O O O Ta Sc O O O O Sc Ta O O O O Ta Sc O O O O Sc Ta O O O O Ta Sc O O O O Sc Ta O O O O Ta Sc O O O O Sc Ta O O O O Ta Sc O O O O Sc Ta O O O O Ta Sc O O O O Sc Ta O O O O Ta Sc O O O O Sc Ta O O O O Ta Sc O O O O Sc Ta O O O O Ta Sc O O O O Sc Ta O O O O Ta Sc O O O O Sc Ta O O O O Ta Sc O O O O Sc Ta O O O O Ta Sc O O In Te In Te In Te In Te In Te In Te In Te In Te In Te In Te In Te In Te In Te In Te In Te In Te In Te In Te In Te In Te", "substrate_atoms": 192, "positions_from_the_learned_potential_A": [[1.29, 2.29, 7.19], [3.56, 0.28, 7.19], [4.89, 3.84, 7.8], [2.42, 1.28, 8.28], [1.44, 4.84, 8.82], [3.54, 2.83, 8.81], [3.47, 0.29, 9.97], [1.39, 2.27, 9.96], [2.5, 3.83, 10.43], [4.84, 1.28, 11.18], [3.74, 3.02, 11.58], [1.25, 4.64, 11.58], [1.19, 2.07, 12.86], [3.68, 0.48, 12.86], [4.9, 3.83, 13.21], [2.43, 1.28, 14.04], [1.48, 4.78, 14.45], [3.52, 2.88, 14.45], [3.46, 0.33, 15.64], [1.41, 2.23, 15.64], [2.5, 3.83, 16.05], [4.84, 1.28, 16.88], [3.75, 3.04, 17.23], [1.25, 4.62, 17.23], [1.19, 2.07, 18.53], [3.68, 0.48, 18.53], [4.9, 3.83, 18.89], [2.43, 1.28, 19.71], [1.48, 4.78, 20.12], [3.52, 2.88, 20.12], [3.46, 0.33, 21.32], [1.41, 2.23, 21.32], [2.5, 3.83, 21.73], [4.84, 1.28, 22.55], [3.75, 3.04, 22.91], [1.25, 4.62, 22.91], [1.19, 2.08, 24.21], [3.68, 0.47, 24.2], [4.89, 3.82, 24.55], [2.43, 1.26, 25.36], [1.48, 4.78, 25.81], [3.53, 2.84, 25.82], [3.48, 0.29, 26.99], [1.35, 2.25, 27.0], [2.47, 3.83, 27.43], [4.9, 1.2, 28.03], [3.59, 2.79, 28.63], [1.38, 4.77, 28.59], [1.42, 7.39, 7.19], [3.69, 5.39, 7.19], [5.02, 8.94, 7.8], [2.55, 6.39, 8.28], [1.57, 9.95, 8.82], [3.67, 7.94, 8.81], [3.6, 5.4, 9.97], [1.52, 7.38, 9.96], [2.63, 8.94, 10.43], [4.97, 6.38, 11.18], [3.87, 8.13, 11.58], [1.38, 9.74, 11.58], [1.32, 7.18, 12.86], [3.81, 5.59, 12.86], [5.03, 8.94, 13.21], [2.56, 6.38, 14.04], [1.61, 9.89, 14.45], [3.65, 7.99, 14.45], [3.59, 5.43, 15.64], [1.54, 7.33, 15.64], [2.63, 8.94, 16.05], [4.97, 6.38, 16.88], [3.88, 8.14, 17.23], [1.38, 9.73, 17.23], [1.32, 7.18, 18.53], [3.81, 5.59, 18.53], [5.03, 8.94, 18.89], [2.56, 6.38, 19.71], [1.61, 9.89, 20.12], [3.65, 7.99, 20.12], [3.59, 5.43, 21.32], [1.54, 7.33, 21.32], [2.63, 8.94, 21.73], [4.97, 6.38, 22.55], [3.88, 8.14, 22.91], [1.38, 9.73, 22.91], [1.32, 7.18, 24.21], [3.81, 5.58, 24.21], [5.03, 8.94, 24.56], [2.57, 6.39, 25.37], [1.61, 9.89, 25.79], [3.66, 7.95, 25.8], [3.62, 5.37, 26.99], [1.52, 7.34, 27.01], [2.6, 8.94, 27.47], [4.93, 6.4, 28.06], [3.78, 8.01, 28.58], [1.46, 9.91, 28.57], [6.1, 2.29, 7.19], [8.36, 0.28, 7.19], [9.7, 3.84, 7.8], [7.23, 1.28, 8.28], [6.24, 4.84, 8.82], [8.35, 2.83, 8.81], [8.27, 0.29, 9.97], [6.19, 2.27, 9.96], [7.3, 3.83, 10.43], [0.03, 1.28, 11.18], [8.55, 3.02, 11.58], [6.06, 4.64, 11.58], [5.99, 2.07, 12.86], [8.48, 0.48, 12.86], [9.7, 3.83, 13.21], [7.24, 1.28, 14.04], [6.28, 4.78, 14.45], [8.33, 2.88, 14.45], [8.26, 0.33, 15.64], [6.21, 2.23, 15.64], [7.3, 3.83, 16.05], [9.64, 1.28, 16.88], [8.55, 3.04, 17.23], [6.06, 4.62, 17.23], [5.99, 2.07, 18.53], [8.48, 0.48, 18.53], [9.7, 3.83, 18.89], [7.24, 1.28, 19.71], [6.28, 4.78, 20.12], [8.33, 2.88, 20.12], [8.26, 0.33, 21.32], [6.21, 2.23, 21.32], [7.3, 3.83, 21.73], [9.64, 1.28, 22.55], [8.55, 3.04, 22.91], [6.06, 4.62, 22.91], [6.0, 2.09, 24.2], [8.49, 0.48, 24.21], [0.1, 3.83, 24.55], [7.25, 1.3, 25.35], [6.27, 4.8, 25.78], [8.34, 2.88, 25.82], [8.26, 0.37, 27.03], [6.17, 2.28, 26.98], [7.27, 3.87, 27.42], [0.04, 1.31, 28.13], [8.37, 2.95, 28.67], [6.17, 4.82, 28.56], [6.23, 7.39, 7.19], [8.49, 5.39, 7.19], [9.83, 8.94, 7.8], [7.36, 6.39, 8.28], [6.37, 9.95, 8.82], [8.48, 7.94, 8.81], [8.4, 5.4, 9.97], [6.32, 7.38, 9.96], [7.43, 8.94, 10.43], [0.16, 6.38, 11.18], [8.68, 8.13, 11.58], [6.19, 9.74, 11.58], [6.12, 7.18, 12.86], [8.61, 5.59, 12.86], [9.83, 8.94, 13.21], [7.37, 6.38, 14.04], [6.41, 9.89, 14.45], [8.46, 7.99, 14.45], [8.39, 5.43, 15.64], [6.34, 7.33, 15.64], [7.43, 8.94, 16.05], [9.77, 6.38, 16.88], [8.68, 8.14, 17.23], [6.19, 9.73, 17.23], [6.12, 7.18, 18.53], [8.61, 5.59, 18.53], [9.83, 8.94, 18.89], [7.37, 6.38, 19.71], [6.41, 9.89, 20.12], [8.46, 7.99, 20.12], [8.39, 5.43, 21.32], [6.34, 7.33, 21.32], [7.43, 8.94, 21.73], [9.77, 6.38, 22.55], [8.68, 8.14, 22.91], [6.19, 9.73, 22.91], [6.11, 7.19, 24.19], [8.62, 5.58, 24.2], [0.24, 8.94, 24.53], [7.36, 6.39, 25.34], [6.4, 9.95, 25.79], [8.44, 8.0, 25.74], [8.42, 5.42, 26.98], [6.33, 7.33, 26.98], [7.47, 8.93, 27.38], [9.75, 6.37, 28.1], [8.66, 8.08, 28.49], [6.21, 9.73, 28.55], [6.32, 0.83, 40.56], [7.36, 3.89, 40.81], [7.37, 3.89, 37.71], [6.32, 0.82, 37.53], [6.35, 0.89, 34.41], [7.42, 3.81, 34.27], [8.04, 3.52, 30.91], [5.94, 1.54, 31.03], [8.4, 6.95, 40.56], [9.44, 10.01, 40.81], [9.44, 10.02, 37.71], [8.4, 6.95, 37.53], [8.36, 6.87, 34.43], [9.48, 9.92, 34.56], [9.22, 9.55, 31.41], [8.71, 6.24, 30.97], [2.69, 9.0, 40.56], [3.47, 1.84, 40.81], [3.47, 1.85, 37.71], [2.69, 8.99, 37.53], [2.83, 9.35, 34.43], [3.47, 1.92, 34.5], [3.5, 2.91, 30.83], [2.61, 9.03, 31.61], [4.51, 4.91, 40.56], [5.54, 7.97, 40.81], [5.55, 7.98, 37.71], [4.51, 4.9, 37.53], [4.64, 5.09, 34.38], [5.49, 8.04, 34.52], [5.85, 8.63, 30.81], [4.36, 5.5, 31.13], [0.61, 2.87, 40.56], [1.65, 5.93, 40.81], [1.65, 5.94, 37.71], [0.61, 2.86, 37.53], [0.6, 2.74, 34.43], [1.65, 5.74, 34.57], [1.8, 6.37, 31.84], [0.83, 2.07, 31.22]], "relaxed_positions_A": [[1.29, 2.29, 7.19], [3.56, 0.28, 7.19], [4.89, 3.84, 7.8], [2.42, 1.28, 8.28], [1.44, 4.84, 8.82], [3.54, 2.83, 8.81], [3.47, 0.29, 9.97], [1.39, 2.27, 9.96], [2.5, 3.83, 10.43], [4.84, 1.28, 11.18], [3.74, 3.02, 11.58], [1.25, 4.64, 11.58], [1.19, 2.07, 12.86], [3.68, 0.48, 12.86], [4.9, 3.83, 13.21], [2.43, 1.28, 14.04], [1.48, 4.78, 14.45], [3.52, 2.88, 14.45], [3.46, 0.33, 15.64], [1.41, 2.23, 15.64], [2.5, 3.83, 16.05], [4.84, 1.28, 16.88], [3.75, 3.04, 17.23], [1.25, 4.62, 17.23], [1.19, 2.07, 18.53], [3.68, 0.48, 18.53], [4.9, 3.83, 18.89], [2.43, 1.28, 19.71], [1.48, 4.78, 20.12], [3.52, 2.88, 20.12], [3.46, 0.33, 21.32], [1.41, 2.23, 21.32], [2.5, 3.83, 21.73], [4.84, 1.28, 22.55], [3.75, 3.04, 22.91], [1.25, 4.62, 22.91], [1.19, 2.08, 24.21], [3.68, 0.48, 24.2], [4.89, 3.82, 24.58], [2.43, 1.27, 25.38], [1.49, 4.77, 25.81], [3.53, 2.85, 25.84], [3.48, 0.3, 27.0], [1.36, 2.25, 27.0], [2.48, 3.82, 27.47], [4.89, 1.24, 28.06], [3.56, 2.79, 28.69], [1.37, 4.78, 28.58], [1.42, 7.39, 7.19], [3.69, 5.39, 7.19], [5.02, 8.94, 7.8], [2.55, 6.39, 8.28], [1.57, 9.95, 8.82], [3.67, 7.94, 8.81], [3.6, 5.4, 9.97], [1.52, 7.38, 9.96], [2.63, 8.94, 10.43], [4.97, 6.38, 11.18], [3.87, 8.13, 11.58], [1.38, 9.74, 11.58], [1.32, 7.18, 12.86], [3.81, 5.59, 12.86], [5.03, 8.94, 13.21], [2.56, 6.38, 14.04], [1.61, 9.89, 14.45], [3.65, 7.99, 14.45], [3.59, 5.43, 15.64], [1.54, 7.33, 15.64], [2.63, 8.94, 16.05], [4.97, 6.38, 16.88], [3.88, 8.14, 17.23], [1.38, 9.73, 17.23], [1.32, 7.18, 18.53], [3.81, 5.59, 18.53], [5.03, 8.94, 18.89], [2.56, 6.38, 19.71], [1.61, 9.89, 20.12], [3.65, 7.99, 20.12], [3.59, 5.43, 21.32], [1.54, 7.33, 21.32], [2.63, 8.94, 21.73], [4.97, 6.38, 22.55], [3.88, 8.14, 22.91], [1.38, 9.73, 22.91], [1.32, 7.17, 24.21], [3.81, 5.58, 24.21], [5.02, 8.94, 24.57], [2.56, 6.38, 25.38], [1.61, 9.89, 25.78], [3.66, 7.96, 25.8], [3.63, 5.38, 27.01], [1.52, 7.33, 27.01], [2.61, 8.94, 27.47], [4.94, 6.39, 28.09], [3.78, 8.01, 28.58], [1.46, 9.89, 28.56], [6.1, 2.29, 7.19], [8.36, 0.28, 7.19], [9.7, 3.84, 7.8], [7.23, 1.28, 8.28], [6.24, 4.84, 8.82], [8.35, 2.83, 8.81], [8.27, 0.29, 9.97], [6.19, 2.27, 9.96], [7.3, 3.83, 10.43], [0.03, 1.28, 11.18], [8.55, 3.02, 11.58], [6.06, 4.64, 11.58], [5.99, 2.07, 12.86], [8.48, 0.48, 12.86], [9.7, 3.83, 13.21], [7.24, 1.28, 14.04], [6.28, 4.78, 14.45], [8.33, 2.88, 14.45], [8.26, 0.33, 15.64], [6.21, 2.23, 15.64], [7.3, 3.83, 16.05], [9.64, 1.28, 16.88], [8.55, 3.04, 17.23], [6.06, 4.62, 17.23], [5.99, 2.07, 18.53], [8.48, 0.48, 18.53], [9.7, 3.83, 18.89], [7.24, 1.28, 19.71], [6.28, 4.78, 20.12], [8.33, 2.88, 20.12], [8.26, 0.33, 21.32], [6.21, 2.23, 21.32], [7.3, 3.83, 21.73], [9.64, 1.28, 22.55], [8.55, 3.04, 22.91], [6.06, 4.62, 22.91], [5.99, 2.09, 24.2], [8.49, 0.48, 24.2], [0.1, 3.83, 24.57], [7.25, 1.3, 25.36], [6.28, 4.79, 25.77], [8.33, 2.88, 25.79], [8.27, 0.36, 27.01], [6.17, 2.27, 26.98], [7.29, 3.85, 27.44], [0.03, 1.31, 28.15], [8.39, 2.92, 28.64], [6.18, 4.81, 28.56], [6.23, 7.39, 7.19], [8.49, 5.39, 7.19], [9.83, 8.94, 7.8], [7.36, 6.39, 8.28], [6.37, 9.95, 8.82], [8.48, 7.94, 8.81], [8.4, 5.4, 9.97], [6.32, 7.38, 9.96], [7.43, 8.94, 10.43], [0.16, 6.38, 11.18], [8.68, 8.13, 11.58], [6.19, 9.74, 11.58], [6.12, 7.18, 12.86], [8.61, 5.59, 12.86], [9.83, 8.94, 13.21], [7.37, 6.38, 14.04], [6.41, 9.89, 14.45], [8.46, 7.99, 14.45], [8.39, 5.43, 15.64], [6.34, 7.33, 15.64], [7.43, 8.94, 16.05], [9.77, 6.38, 16.88], [8.68, 8.14, 17.23], [6.19, 9.73, 17.23], [6.12, 7.18, 18.53], [8.61, 5.59, 18.53], [9.83, 8.94, 18.89], [7.37, 6.38, 19.71], [6.41, 9.89, 20.12], [8.46, 7.99, 20.12], [8.39, 5.43, 21.32], [6.34, 7.33, 21.32], [7.43, 8.94, 21.73], [9.77, 6.38, 22.55], [8.68, 8.14, 22.91], [6.19, 9.73, 22.91], [6.11, 7.18, 24.19], [8.62, 5.58, 24.2], [0.24, 8.94, 24.56], [7.36, 6.38, 25.35], [6.41, 9.93, 25.76], [8.44, 7.99, 25.74], [8.43, 5.42, 26.97], [6.33, 7.33, 26.98], [7.45, 8.94, 27.38], [9.74, 6.38, 28.1], [8.66, 8.09, 28.47], [6.2, 9.75, 28.51], [6.37, 0.93, 40.58], [7.4, 3.99, 40.83], [7.41, 4.0, 37.72], [6.37, 0.92, 37.55], [6.32, 0.92, 34.44], [7.42, 3.79, 34.24], [7.97, 3.61, 31.24], [5.96, 1.54, 30.99], [8.44, 7.06, 40.58], [9.48, 10.12, 40.83], [9.49, 10.13, 37.72], [8.44, 7.05, 37.55], [8.45, 6.89, 34.48], [9.38, 9.86, 34.44], [9.19, 9.58, 31.33], [8.74, 6.3, 30.98], [2.73, 9.1, 40.58], [3.51, 1.95, 40.83], [3.52, 1.96, 37.72], [2.73, 9.09, 37.55], [2.84, 9.43, 34.44], [3.48, 1.99, 34.39], [3.48, 2.88, 30.97], [2.6, 9.08, 31.6], [4.55, 5.02, 40.58], [5.59, 8.08, 40.83], [5.59, 8.09, 37.72], [4.55, 5.01, 37.55], [4.69, 5.26, 34.4], [5.63, 8.14, 34.36], [5.78, 8.61, 30.92], [4.36, 5.49, 31.1], [0.66, 2.97, 40.58], [1.69, 6.03, 40.83], [1.7, 6.04, 37.72], [0.66, 2.97, 37.55], [0.61, 2.69, 34.45], [1.7, 5.65, 34.55], [1.84, 6.41, 31.87], [0.76, 2.1, 31.16]], "largest_force_eV_per_A": 0.052}, "run_times": ["structure search with the learned potential PET-MAD and D3 (232 atoms): 335 s on 16 vCPUs (Intel Xeon).", "r²SCAN+rVV10 potentials and edges of a bulk crystal in our DFT code (12 atoms): 5 s on 16 vCPUs (AMD EPYC).", "HSE06 band edges of a bulk crystal in our DFT code (12 atoms): 11 s on 16 vCPUs (AMD EPYC).", "r²SCAN+rVV10 relaxation of a slab in our DFT code, 3 runs (40 to 232 atoms): 49 to 1,801 s each on 16 vCPUs (Intel Xeon).", "r²SCAN+rVV10 single point of a slab in our DFT code (232 atoms): 460 s on 60 vCPUs (Intel Xeon).", "r²SCAN+rVV10 single point of a slab in our DFT code, 2 runs (40 to 192 atoms): 154 to 183 s each on 16 vCPUs (Intel Xeon)."]}